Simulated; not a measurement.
{"material": "P6₃/mmc Mg(10-11) on Pnma Ca₂Si(001)", "family": "metals on semiconductors and insulators", "design": {"substrate": "Ca2Si", "film": "Mg", "fit": 1}, "method": "One abrupt interface between two stoichiometric slabs in vacuum, at 0 K, with the film strained to the substrate. Indices are on the axes of each space group's standard setting. Each crystal was relaxed beforehand in r²SCAN+rVV10 in VASP. The learned potential PET-MAD ranked its faces and endings, and with D3 chose the arrangement, and but for magnetic metals and some other magnets set the film's thinning and inner displacements and each slab's far face, which DFT holds as they are. r²SCAN+rVV10 in our DFT code (PAW, 480 eV, dipole correction) relaxed up to 6 Å on each side of the interface, and the same atoms of each slab alone, for up to three pairs of endings. The values are those of the pair with the highest work of separation less the cost of its two cuts, which is the potential's less what the bare slabs gain in DFT. Band edges are those of the unstrained bulk crystals in HSE06, plus any spin–orbit shift from r²SCAN in VASP, lined up by the atoms' potentials in each slab's middle, and followed to the interface along any field there.", "check_against_measurements": {"summary": "The barriers were compared with published measurements on 249 pairs, whatever face was measured and with a pair's two barriers related by its measured gap, and were 0.45 eV off for electrons and 0.53 for holes (root mean square), with the largest misses on wide gaps. Their differences between two substrates under one metal beat predicting none, though for electrons only narrowly without the gaps of over 5 eV, but those between two metals on one substrate didn't: they were 0.44 eV off against 0.38, though 70% of those measured at 0.2 eV or more had the right sign. The works were compared with those of 62 pairs, mostly from liquid drops on ceramics or glass and then raised by 28% (the median by which the solid metals' calculated surface energies exceed their liquids' measured surface tensions), and were 0.76 J/m² too high on average, most of all on nitrides, SiC and diamond, and their differences were worse than predicting none (1.04 against 0.54 J/m²). The dipole is unchecked. Where two metals' barriers were calculated to differ by 0.65 eV or more, the measured difference was typically a third of that, so a ranking of metals is the calculation's, and may not hold in real contacts. The 25 electron barriers that were calculated at 0.6 eV or less, with 1.5 eV or more for holes, were 0.5 eV too low on average. About a fifth of the library was added after this comparison: most of its magnets, ordered alloys and semimetals, every crystal of over 24 atoms, and those with Pr, Nd or a noble gas. Eleven electron barriers with those metals, seven of them Cr's, were then 0.77 eV off, or 0.43 without Cr on BN, which was 2.2 eV too low. Three more were stopped unfinished.", "properties": {"electron barrier": {"bar": "missed, with an error in a change of substrate of 0.63 eV, against a bar of 0.40 and 1.31 for predicting no change", "least_change_taken_as_resolved": "0.65 eV"}, "hole barrier": {"bar": "missed, with an error in a change of substrate of 0.80 eV, against a bar of 0.40 and 1.71 for predicting no change", "least_change_taken_as_resolved": "0.8 eV"}}, "failed": {"a barrier's change between two metals on one substrate": "an error of 0.44 eV, against a bar of 0.40 and 0.38 for predicting no change", "work of separation": "an error in a change of 1.04 J/m², against a bar of 0.45 and 0.54 for predicting no change"}}, "known_limit": "Against measurements of liquid metals on crystals with a gap, this method's works of separation did worse than predicting no change. They are those of ideal, clean faces, and can be many times the measured ones, above all on diamond, SiC and nitrides.", "warnings": ["Nothing tests how far the two crystals would react in time, or whether this interface could be grown. Other faces, endings or oxygen contents can give very different values."], "substrate": {"formula": "Ca2Si", "space_group": "Pnma", "lattice_lengths_A": [7.59, 4.809, 8.998], "face": "(001)", "cells_in_the_ending": 1, "outer_planes_before_relaxing": "Ca, CaSi at 0.8 Å, CaSi at 2.4 Å", "on_the_relaxed_bare_face": "each element's outermost atom lies at a depth of 0.0 Å for Ca and 0.6 Å for Si", "hse06_gap_eV": 0.68, "r2scan_rvv10_gap_without_spin_orbit_coupling_eV": 0.5, "spin_orbit_coupling_included": false, "bare_ionisation_energy_eV": 2.78, "bare_electron_affinity_eV": 2.1}, "film": {"formula": "Mg", "space_group": "P6_3/mmc", "lattice_lengths_A": [3.142, 3.142, 5.236], "face": "(10-11)", "cells_in_the_ending": 1, "outer_planes_before_relaxing": "Mg, Mg at 0.4 Å, Mg at 2.4 Å, Mg at 2.8 Å", "note": "The lattice lengths are the unstrained crystal's, and the bare levels the strained film's.", "bare_work_function_eV": 3.88}, "fit": "4 cells of Mg(10-11) on 2 of Ca₂Si(001), with [01-1-1] along [100], in 73.0 Å² and 100 atoms; the film is strained by +1.2% and −2.7% in the plane and +0.6% along its normal", "values": {"electron_barrier_eV": 0.29, "hole_barrier_eV": 0.39, "work_of_separation_J_per_m2": 1.08, "shortest_distance_across_A": 2.81, "interface_dipole_eV": 1.49}, "standard_errors": {}, "definitions": {"electron_barrier_eV": "The substrate's conduction edge less the Fermi level.", "hole_barrier_eV": "The Fermi level less the substrate's valence edge.", "work_of_separation_J_per_m2": "The energy to part the interface into two relaxed slabs, with the film still strained.", "shortest_distance_across_A": "The shortest distance between an atom of the substrate and one of the film.", "interface_dipole_eV": "How far joining raises the film's levels against the substrate's, from where a common vacuum level puts them."}, "search": ["the learned potential PET-MAD, with D3's dispersion, relaxed 32 placings, and has a work of separation of 1.21 J/m² for this one", "Ca₂Si ends, before relaxing and in one cell of its face, in Ca, CaSi at 0.8 Å, CaSi at 2.4 Å", "Mg ends, before relaxing and in one cell of its face, in Mg, Mg at 0.4 Å, Mg at 2.4 Å, Mg at 2.8 Å"], "other_endings": [], "bonding": "shortest distance across 2.81 Å (Mg–Si, the film's atom first); contacts within 1.17 times their covalent radii and 0.7 Å of both atoms' shortest: Mg–Si 2.7 per nm² at 2.81–2.89 Å, Mg–Ca 17.8 per nm² at 3.17–3.70 Å", "structure": {"cell_A": [[0.0, 7.59, 0.0], [-9.618, 0.0, 0.0], [0.0, 0.0, 46.08]], "symbols": "Ca Si Ca Ca Si Ca Ca Si Ca Ca Si Ca Ca Si Ca Ca Si Ca Ca Si Ca Ca Si Ca Ca Si Ca Ca Si Ca Ca Si Ca Ca Si Ca Ca Si Ca Ca Si Ca Ca Si Ca Ca Si Ca Ca Si Ca Ca Si Ca Ca Si Ca Ca Si Ca Mg Mg Mg Mg Mg Mg Mg Mg Mg Mg Mg Mg Mg Mg Mg Mg Mg Mg Mg Mg Mg Mg Mg Mg Mg Mg Mg Mg Mg Mg Mg Mg Mg Mg Mg Mg Mg Mg Mg Mg", "substrate_atoms": 60, "positions_from_the_learned_potential_A": [[-1.2, 3.54, 6.61], [-3.61, 1.94, 7.24], [-3.62, 6.58, 7.25], [-1.2, 1.07, 8.72], [-1.21, 5.68, 8.88], [-3.61, 3.68, 9.63], [-3.6, 7.48, 10.9], [-1.2, 1.92, 11.57], [-1.2, 4.97, 11.83], [-3.61, 2.62, 13.18], [-3.61, 5.67, 13.44], [-1.2, 0.15, 14.11], [-1.2, 3.94, 15.4], [-3.61, 1.87, 16.07], [-3.61, 6.42, 16.33], [-1.2, 1.17, 17.68], [-1.2, 5.72, 17.94], [-3.61, 3.65, 18.61], [-3.61, 7.44, 19.9], [-1.2, 1.92, 20.57], [-1.2, 4.97, 20.83], [-3.61, 2.62, 22.18], [-3.61, 5.67, 22.44], [-1.19, 0.15, 23.07], [-1.19, 3.84, 24.35], [-3.59, 1.76, 24.98], [-3.56, 6.44, 25.36], [-1.21, 1.03, 26.91], [-1.21, 5.41, 27.1], [-3.67, 3.65, 27.19], [-6.01, 3.54, 6.61], [-8.42, 1.94, 7.24], [-8.42, 6.58, 7.25], [-6.01, 1.07, 8.72], [-6.02, 5.68, 8.88], [-8.42, 3.68, 9.63], [-8.41, 7.48, 10.9], [-6.01, 1.92, 11.57], [-6.01, 4.97, 11.83], [-8.42, 2.62, 13.18], [-8.42, 5.67, 13.44], [-6.01, 0.15, 14.11], [-6.01, 3.94, 15.4], [-8.42, 1.87, 16.07], [-8.42, 6.42, 16.33], [-6.01, 1.17, 17.68], [-6.01, 5.72, 17.94], [-8.42, 3.65, 18.61], [-8.42, 7.44, 19.9], [-6.01, 1.92, 20.57], [-6.01, 4.97, 20.83], [-8.42, 2.62, 22.18], [-8.42, 5.67, 22.44], [-6.01, 0.14, 23.09], [-6.02, 3.93, 24.31], [-8.45, 1.77, 24.98], [-8.45, 6.47, 25.4], [-6.0, 1.08, 26.74], [-6.0, 5.53, 26.98], [-8.4, 3.66, 27.2], [-3.03, 0.86, 39.47], [-4.93, 5.87, 39.17], [-5.05, 0.72, 37.08], [-2.15, 1.98, 36.69], [-4.65, 6.3, 34.64], [-4.16, 1.87, 34.26], [-6.73, 6.09, 32.17], [-3.8, 7.37, 31.91], [-3.96, 1.83, 29.79], [-5.93, 6.94, 29.45], [-5.43, 2.76, 39.47], [-7.34, 0.18, 39.17], [-7.45, 2.61, 37.08], [-4.55, 3.88, 36.69], [-7.05, 0.61, 34.64], [-6.57, 3.77, 34.26], [-9.0, 0.5, 32.34], [-6.17, 1.73, 31.89], [-6.19, 3.95, 29.55], [-8.14, 1.48, 29.57], [-7.84, 4.65, 39.47], [-0.13, 2.08, 39.17], [-0.24, 4.51, 37.08], [-6.96, 5.78, 36.69], [-9.46, 2.51, 34.64], [-8.97, 5.67, 34.26], [-1.87, 2.49, 32.35], [-8.6, 3.66, 31.66], [-8.99, 6.12, 29.36], [-1.25, 3.6, 29.48], [-0.62, 6.55, 39.47], [-2.53, 3.98, 39.17], [-2.64, 6.41, 37.08], [-9.36, 0.08, 36.69], [-2.24, 4.41, 34.64], [-1.76, 7.57, 34.26], [-4.23, 4.32, 31.89], [-1.33, 5.6, 31.85], [-1.3, 0.68, 30.18], [-3.02, 6.19, 29.07]], "relaxed_positions_A": [[-1.2, 3.54, 6.61], [-3.61, 1.94, 7.24], [-3.62, 6.58, 7.25], [-1.2, 1.07, 8.72], [-1.21, 5.68, 8.88], [-3.61, 3.68, 9.63], [-3.6, 7.48, 10.9], [-1.2, 1.92, 11.57], [-1.2, 4.97, 11.83], [-3.61, 2.62, 13.18], [-3.61, 5.67, 13.44], [-1.2, 0.15, 14.11], [-1.2, 3.94, 15.4], [-3.61, 1.87, 16.07], [-3.61, 6.42, 16.33], [-1.2, 1.17, 17.68], [-1.2, 5.72, 17.94], [-3.61, 3.65, 18.61], [-3.61, 7.44, 19.9], [-1.2, 1.92, 20.57], [-1.2, 4.97, 20.83], [-3.61, 2.62, 22.18], [-3.61, 5.67, 22.44], [-1.2, 0.16, 23.1], [-1.2, 3.83, 24.35], [-3.58, 1.76, 24.96], [-3.57, 6.45, 25.39], [-1.2, 1.03, 26.94], [-1.22, 5.44, 27.14], [-3.67, 3.64, 27.2], [-6.01, 3.54, 6.61], [-8.42, 1.94, 7.24], [-8.42, 6.58, 7.25], [-6.01, 1.07, 8.72], [-6.02, 5.68, 8.88], [-8.42, 3.68, 9.63], [-8.41, 7.48, 10.9], [-6.01, 1.92, 11.57], [-6.01, 4.97, 11.83], [-8.42, 2.62, 13.18], [-8.42, 5.67, 13.44], [-6.01, 0.15, 14.11], [-6.01, 3.94, 15.4], [-8.42, 1.87, 16.07], [-8.42, 6.42, 16.33], [-6.01, 1.17, 17.68], [-6.01, 5.72, 17.94], [-8.42, 3.65, 18.61], [-8.42, 7.44, 19.9], [-6.01, 1.92, 20.57], [-6.01, 4.97, 20.83], [-8.42, 2.62, 22.18], [-8.42, 5.67, 22.44], [-6.01, 0.15, 23.11], [-6.02, 3.93, 24.32], [-8.45, 1.78, 24.97], [-8.45, 6.47, 25.42], [-6.01, 1.1, 26.77], [-6.0, 5.51, 26.96], [-8.42, 3.66, 27.22], [-3.0, 0.86, 39.5], [-4.91, 5.87, 39.19], [-5.02, 0.71, 37.1], [-2.12, 1.98, 36.72], [-4.62, 6.3, 34.67], [-4.14, 1.87, 34.29], [-6.7, 6.08, 32.21], [-3.8, 7.37, 31.93], [-3.97, 1.8, 29.77], [-5.95, 6.94, 29.47], [-5.41, 2.75, 39.5], [-7.31, 0.18, 39.19], [-7.43, 2.61, 37.1], [-4.53, 3.88, 36.72], [-7.03, 0.61, 34.67], [-6.54, 3.77, 34.29], [-8.98, 0.49, 32.36], [-6.17, 1.71, 31.9], [-6.18, 3.95, 29.55], [-8.15, 1.47, 29.56], [-7.81, 4.65, 39.5], [-0.1, 2.08, 39.19], [-0.21, 4.51, 37.1], [-6.93, 5.77, 36.72], [-9.43, 2.5, 34.67], [-8.95, 5.66, 34.29], [-1.86, 2.47, 32.39], [-8.58, 3.66, 31.68], [-8.98, 6.12, 29.41], [-1.26, 3.6, 29.53], [-0.6, 6.55, 39.5], [-2.5, 3.97, 39.19], [-2.62, 6.4, 37.1], [-9.34, 0.08, 36.72], [-2.22, 4.4, 34.67], [-1.74, 7.56, 34.29], [-4.2, 4.29, 31.91], [-1.32, 5.6, 31.9], [-1.31, 0.67, 30.21], [-3.05, 6.18, 29.13]], "largest_force_eV_per_A": 0.035}, "run_times": ["structure search with the learned potential PET-MAD and D3 (100 atoms): 165 s on 16 vCPUs (AMD EPYC).", "r²SCAN+rVV10 potentials and edges of a bulk crystal in our DFT code (12 atoms): 7 s on 16 vCPUs (AMD EPYC).", "HSE06 band edges of a bulk crystal in our DFT code (12 atoms): 19 s on 16 vCPUs (Intel Xeon).", "r²SCAN+rVV10 relaxation of a slab in our DFT code, 3 runs (40 to 100 atoms): 26 to 108 s each on 16 vCPUs (AMD EPYC).", "r²SCAN+rVV10 single point of a slab in our DFT code, 3 runs (40 to 100 atoms): 34 to 174 s each on 16 vCPUs (AMD EPYC)."]}